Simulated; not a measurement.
{"material": "P6₃mc MoN(10-10) on P6₃/mmc LaSeF(10-10)", "family": "metals on semiconductors and insulators", "design": {"substrate": "LaSeF", "film": "MoN", "fit": 1}, "method": "One abrupt interface between two stoichiometric slabs in vacuum, at 0 K, with the film strained to the substrate. Indices are on the axes of each space group's standard setting. Each crystal was relaxed beforehand in r²SCAN+rVV10 in VASP. The learned potential PET-MAD ranked its faces and endings, and with D3 chose the arrangement, and but for magnetic metals and some other magnets set the film's thinning and inner displacements and each slab's far face, which DFT holds as they are. r²SCAN+rVV10 in our DFT code (PAW, 480 eV, dipole correction) relaxed up to 6 Å on each side of the interface, and the same atoms of each slab alone, for up to three pairs of endings. The values are those of the pair with the highest work of separation less the cost of its two cuts, which is the potential's less what the bare slabs gain in DFT. Band edges are those of the unstrained bulk crystals in HSE06, plus any spin–orbit shift from r²SCAN in VASP, lined up by the atoms' potentials in each slab's middle, and followed to the interface along any field there.", "check_against_measurements": {"summary": "The barriers were compared with published measurements on 249 pairs, whatever face was measured and with a pair's two barriers related by its measured gap, and were 0.45 eV off for electrons and 0.53 for holes (root mean square), with the largest misses on wide gaps. Their differences between two substrates under one metal beat predicting none, though for electrons only narrowly without the gaps of over 5 eV, but those between two metals on one substrate didn't: they were 0.44 eV off against 0.38, though 70% of those measured at 0.2 eV or more had the right sign. The works were compared with those of 62 pairs, mostly from liquid drops on ceramics or glass and then raised by 28% (the median by which the solid metals' calculated surface energies exceed their liquids' measured surface tensions), and were 0.76 J/m² too high on average, most of all on nitrides, SiC and diamond, and their differences were worse than predicting none (1.04 against 0.54 J/m²). The dipole is unchecked. Where two metals' barriers were calculated to differ by 0.65 eV or more, the measured difference was typically a third of that, so a ranking of metals is the calculation's, and may not hold in real contacts. The 25 electron barriers that were calculated at 0.6 eV or less, with 1.5 eV or more for holes, were 0.5 eV too low on average. About a fifth of the library was added after this comparison: most of its magnets, ordered alloys and semimetals, every crystal of over 24 atoms, and those with Pr, Nd or a noble gas. Eleven electron barriers with those metals, seven of them Cr's, were then 0.77 eV off, or 0.43 without Cr on BN, which was 2.2 eV too low. Three more were stopped unfinished.", "properties": {"electron barrier": {"bar": "missed, with an error in a change of substrate of 0.63 eV, against a bar of 0.40 and 1.31 for predicting no change", "least_change_taken_as_resolved": "0.65 eV"}, "hole barrier": {"bar": "missed, with an error in a change of substrate of 0.80 eV, against a bar of 0.40 and 1.71 for predicting no change", "least_change_taken_as_resolved": "0.8 eV"}}, "failed": {"a barrier's change between two metals on one substrate": "an error of 0.44 eV, against a bar of 0.40 and 0.38 for predicting no change", "work of separation": "an error in a change of 1.04 J/m², against a bar of 0.45 and 0.54 for predicting no change"}}, "known_limit": "Against measurements of liquid metals on crystals with a gap, this method's works of separation did worse than predicting no change. They are those of ideal, clean faces, and can be many times the measured ones, above all on diamond, SiC and nitrides.", "warnings": ["Nothing tests how far the two crystals would react in time, or whether this interface could be grown. Other faces, endings or oxygen contents can give very different values."], "caution": "Some of these results are doubtful; see the notes after them.", "substrate": {"formula": "LaSeF", "space_group": "P6_3/mmc", "lattice_lengths_A": [4.205, 4.205, 8.193], "face": "(10-10)", "cells_in_the_ending": 1, "outer_planes_before_relaxing": "F, La at 1.2 Å, Se₂ at 2.4 Å", "on_the_relaxed_bare_face": "each element's outermost atom lies at a depth of 0.0 Å for F, 1.2 Å for La and 2.4 Å for Se", "hse06_gap_eV": 2.45, "r2scan_rvv10_gap_without_spin_orbit_coupling_eV": 2.08, "spin_orbit_coupling_included": true, "bare_ionisation_energy_eV": 5.4, "bare_electron_affinity_eV": 2.96}, "film": {"formula": "MoN", "space_group": "P6_3mc", "lattice_lengths_A": [5.733, 5.733, 5.637], "face": "(10-10)", "cells_in_the_ending": 1, "outer_planes_before_relaxing": "N₂, Mo₄ at 0.8 Å, N₂ at 1.7 Å, N₂ at 2.5 Å", "on_the_relaxed_bare_face": "each element's outermost atom lies at a depth of 0.0 Å for N and 0.7 Å for Mo", "note": "The lattice lengths are the unstrained crystal's, and the bare levels the strained film's.", "bare_work_function_eV": 4.24}, "fit": "2 cells of MoN(10-10) on 2 of LaSeF(10-10), with [1-21-3] along [0001], in 68.9 Å² and 156 atoms; the film is strained by +4.9% and +1.7% in the plane and −2.3% along its normal", "values": {"electron_barrier_eV": 0.68, "hole_barrier_eV": 1.77, "work_of_separation_J_per_m2": 1.01, "shortest_distance_across_A": 2.22, "interface_dipole_eV": 0.61}, "standard_errors": {}, "definitions": {"electron_barrier_eV": "The substrate's conduction edge less the Fermi level.", "hole_barrier_eV": "The Fermi level less the substrate's valence edge.", "work_of_separation_J_per_m2": "The energy to part the interface into two relaxed slabs, with the film still strained.", "shortest_distance_across_A": "The shortest distance between an atom of the substrate and one of the film.", "interface_dipole_eV": "How far joining raises the film's levels against the substrate's, from where a common vacuum level puts them."}, "search": ["the learned potential PET-MAD, with D3's dispersion, relaxed 32 placings of 2 pairs of endings, and has a work of separation of 1.01 J/m² for this one", "LaSeF ends, before relaxing and in one cell of its face, in F, La at 1.2 Å, Se₂ at 2.4 Å", "MoN ends, before relaxing and in one cell of its face, in N₂, Mo₄ at 0.8 Å, N₂ at 1.7 Å, N₂ at 2.5 Å"], "other_endings": ["in the same DFT with MoN ending in another arrangement of the same planes, which ranks 0.01 J/m² behind: electron barrier 0.68 eV, hole barrier 1.77 eV, dipole +0.60 eV and work of separation 1.00 J/m², with a bare work function of 4.24 eV for MoN and Mo–F nearest across (its joined cell's furthest atom, of F, moved 2.78 Å; less sure, for a rearranged joined cell and the start of a reaction or of mixing)", "another pair of endings ties with the first, in this ranking or in the potential's alone, so its values could have come first"], "bonding": "shortest distance across 2.22 Å (Mo–F, the film's atom first); contacts within 1.17 times their covalent radii and 0.7 Å of both atoms' shortest: Mo–F 5.8 per nm² at 2.22–2.31 Å, N–La 2.9 per nm² at 2.57–2.64 Å", "structure": {"cell_A": [[0.0, 8.193, 0.0], [-8.411, 0.0, 0.0], [0.0, 0.0, 48.0]], "symbols": "F La Se Se La F La F Se Se La F La F Se Se La F La F Se Se La F La F Se Se La F F La Se Se La F La F Se Se La F La F Se Se La F La F Se Se La F La F Se Se La F N N Mo Mo Mo Mo N N N N Mo Mo Mo Mo N N N N Mo Mo Mo Mo N N N N Mo Mo Mo Mo N N N N Mo Mo Mo Mo N N N N Mo Mo Mo Mo N N N N Mo Mo Mo Mo N N N N Mo Mo Mo Mo N N N N Mo Mo Mo Mo N N N N Mo Mo Mo Mo N N N N Mo Mo Mo Mo N N N N Mo Mo Mo Mo N N", "substrate_atoms": 60, "positions_from_the_learned_potential_A": [[-8.41, 2.05, 7.15], [-2.1, 2.05, 8.37], [-8.41, 8.16, 9.52], [-8.41, 4.13, 9.52], [-2.1, 6.14, 10.72], [-2.1, 2.05, 10.73], [-4.2, 2.05, 11.93], [-4.2, 6.14, 11.96], [-2.11, 8.19, 13.16], [-2.11, 4.1, 13.16], [-0.0, 6.14, 14.37], [-0.0, 2.05, 14.37], [-2.1, 2.05, 15.59], [-2.1, 6.14, 15.59], [-0.0, 0.0, 16.8], [-0.0, 4.1, 16.8], [-2.1, 6.14, 18.01], [-2.1, 2.05, 18.01], [-4.21, 2.05, 19.23], [-4.21, 6.14, 19.23], [-2.09, 0.02, 20.47], [-2.1, 4.07, 20.46], [-8.41, 6.15, 21.62], [-0.01, 2.09, 21.74], [-2.12, 2.05, 22.92], [-2.08, 6.1, 22.81], [-4.23, 8.19, 24.02], [-4.24, 4.06, 24.12], [-2.13, 6.05, 25.17], [-4.25, 6.03, 26.58], [-4.21, 2.05, 7.15], [-6.31, 2.05, 8.37], [-4.2, 8.16, 9.52], [-4.2, 4.13, 9.52], [-6.31, 6.14, 10.72], [-6.31, 2.05, 10.73], [-8.41, 2.05, 11.93], [-8.41, 6.14, 11.96], [-6.31, 8.19, 13.16], [-6.31, 4.1, 13.16], [-4.21, 6.14, 14.37], [-4.21, 2.05, 14.37], [-6.31, 2.05, 15.59], [-6.31, 6.14, 15.59], [-4.21, 0.0, 16.8], [-4.21, 4.1, 16.8], [-6.31, 6.14, 18.01], [-6.31, 2.05, 18.01], [-8.41, 2.05, 19.23], [-8.41, 6.14, 19.23], [-6.32, 0.02, 20.45], [-6.32, 4.07, 20.45], [-4.21, 6.13, 21.63], [-4.2, 2.06, 21.68], [-6.3, 2.06, 22.91], [-6.33, 6.12, 22.79], [-8.41, 0.02, 24.16], [-8.34, 4.08, 24.33], [-6.31, 6.32, 25.14], [-2.21, 7.98, 26.63], [-2.16, 7.94, 40.84], [-4.35, 6.0, 40.85], [-4.33, 4.03, 40.11], [-6.57, 1.88, 40.13], [-4.16, 7.97, 40.11], [-2.17, 1.7, 40.12], [-4.33, 1.88, 39.69], [-6.38, 7.96, 39.7], [-1.17, 0.85, 38.58], [-3.22, 6.95, 38.58], [-3.32, 0.83, 37.9], [-5.31, 7.01, 37.81], [-3.25, 4.85, 37.9], [-5.29, 2.92, 37.8], [-3.22, 2.85, 37.06], [-5.38, 0.86, 37.07], [-0.02, 1.78, 36.21], [-2.27, 8.08, 36.2], [-6.29, 1.96, 35.42], [-4.4, 3.81, 35.4], [-2.08, 1.95, 35.4], [-4.4, 7.91, 35.41], [-2.27, 4.0, 34.62], [-4.24, 1.78, 34.61], [-3.25, 6.98, 33.78], [-1.15, 0.83, 33.76], [-5.32, 6.99, 33.09], [-3.3, 0.83, 32.87], [-1.2, 6.97, 33.09], [-7.42, 0.85, 32.87], [-5.37, 0.84, 32.18], [-3.27, 2.89, 32.2], [-2.15, 7.92, 31.34], [-4.39, 6.02, 31.34], [-4.28, 3.99, 30.54], [-6.52, 1.78, 30.54], [-4.2, 8.05, 30.52], [-2.29, 1.76, 30.54], [-4.39, 1.91, 29.81], [-6.37, 7.94, 29.81], [-1.17, 0.93, 28.79], [-3.21, 6.95, 28.9], [-3.34, 0.84, 28.24], [-5.3, 7.14, 28.24], [-3.29, 4.81, 28.28], [-5.16, 2.83, 28.17], [-3.17, 2.83, 27.5], [-5.4, 0.87, 27.5], [-6.36, 3.84, 40.84], [-0.15, 1.9, 40.85], [-0.13, 8.13, 40.11], [-2.37, 5.97, 40.13], [-8.36, 3.87, 40.11], [-6.38, 5.79, 40.12], [-0.12, 5.98, 39.69], [-2.18, 3.87, 39.7], [-5.38, 4.95, 38.58], [-7.43, 2.85, 38.58], [-7.53, 4.92, 37.9], [-1.11, 2.92, 37.81], [-7.46, 0.75, 37.9], [-1.08, 7.01, 37.8], [-7.43, 6.95, 37.06], [-1.17, 4.95, 37.07], [-4.23, 5.88, 36.21], [-6.47, 3.99, 36.2], [-2.08, 6.05, 35.42], [-0.19, 7.91, 35.4], [-6.29, 6.05, 35.4], [-0.19, 3.81, 35.41], [-6.47, 8.09, 34.62], [-0.03, 5.88, 34.61], [-7.46, 2.89, 33.78], [-5.35, 4.93, 33.76], [-1.11, 2.9, 33.09], [-7.51, 4.92, 32.87], [-5.41, 2.87, 33.09], [-3.21, 4.95, 32.87], [-1.14, 4.91, 32.18], [-7.48, 6.99, 32.19], [-6.36, 3.82, 31.33], [-0.18, 1.92, 31.33], [-0.06, 8.1, 30.52], [-2.32, 5.86, 30.57], [-0.01, 3.94, 30.53], [-6.51, 5.84, 30.55], [-0.17, 6.0, 29.81], [-2.16, 3.83, 29.81], [-5.42, 4.93, 28.81], [-7.43, 2.83, 28.7], [-7.62, 4.91, 28.26], [-1.2, 3.06, 28.19], [-7.4, 0.72, 28.25], [-0.95, 7.07, 28.21], [-7.34, 6.87, 27.45], [-1.3, 5.1, 27.48]], "relaxed_positions_A": [[-8.41, 2.05, 7.15], [-2.1, 2.05, 8.37], [-8.41, 8.16, 9.52], [-8.41, 4.13, 9.52], [-2.1, 6.14, 10.72], [-2.1, 2.05, 10.73], [-4.2, 2.05, 11.93], [-4.2, 6.14, 11.96], [-2.11, 8.19, 13.16], [-2.11, 4.1, 13.16], [0.0, 6.14, 14.37], [0.0, 2.05, 14.37], [-2.1, 2.05, 15.59], [-2.1, 6.14, 15.59], [0.0, 0.0, 16.8], [0.0, 4.1, 16.8], [-2.1, 6.14, 18.01], [-2.1, 2.05, 18.01], [-4.21, 2.05, 19.23], [-4.21, 6.14, 19.23], [-2.09, 0.02, 20.45], [-2.09, 4.08, 20.44], [-8.4, 6.15, 21.64], [-0.0, 2.09, 21.7], [-2.11, 2.05, 22.89], [-2.07, 6.11, 22.82], [-4.21, 8.21, 24.03], [-4.22, 4.08, 24.09], [-2.11, 6.02, 25.19], [-4.26, 6.01, 26.6], [-4.21, 2.05, 7.15], [-6.31, 2.05, 8.37], [-4.2, 8.16, 9.52], [-4.2, 4.13, 9.52], [-6.31, 6.14, 10.72], [-6.31, 2.05, 10.73], [-8.41, 2.05, 11.93], [-8.41, 6.14, 11.96], [-6.31, 8.19, 13.16], [-6.31, 4.1, 13.16], [-4.21, 6.14, 14.37], [-4.21, 2.05, 14.37], [-6.31, 2.05, 15.59], [-6.31, 6.14, 15.59], [-4.21, 0.0, 16.8], [-4.21, 4.1, 16.8], [-6.31, 6.14, 18.01], [-6.31, 2.05, 18.01], [-8.41, 2.05, 19.23], [-8.41, 6.14, 19.23], [-6.32, 0.02, 20.44], [-6.31, 4.09, 20.44], [-4.2, 6.14, 21.65], [-4.2, 2.06, 21.65], [-6.3, 2.07, 22.88], [-6.32, 6.15, 22.81], [-8.42, 0.04, 24.14], [-8.33, 4.1, 24.25], [-6.32, 6.36, 25.19], [-2.16, 7.94, 26.65], [-2.15, 7.92, 40.88], [-4.35, 5.98, 40.88], [-4.33, 4.02, 40.15], [-6.57, 1.86, 40.17], [-4.15, 7.95, 40.15], [-2.17, 1.68, 40.15], [-4.32, 1.86, 39.73], [-6.38, 7.95, 39.73], [-1.16, 0.83, 38.62], [-3.22, 6.93, 38.62], [-3.32, 0.81, 37.93], [-5.31, 6.99, 37.85], [-3.24, 4.83, 37.94], [-5.28, 2.9, 37.84], [-3.22, 2.83, 37.1], [-5.37, 0.84, 37.11], [-0.02, 1.76, 36.25], [-2.26, 8.07, 36.24], [-6.28, 1.94, 35.46], [-4.39, 3.79, 35.44], [-2.08, 1.93, 35.44], [-4.39, 7.89, 35.45], [-2.26, 3.98, 34.66], [-4.23, 1.76, 34.65], [-3.25, 6.97, 33.82], [-1.14, 0.81, 33.8], [-5.32, 6.97, 33.13], [-3.3, 0.81, 32.91], [-1.2, 6.95, 33.13], [-7.41, 0.83, 32.91], [-5.37, 0.82, 32.19], [-3.28, 2.87, 32.23], [-2.16, 7.89, 31.37], [-4.4, 5.98, 31.37], [-4.31, 3.91, 30.55], [-6.53, 1.76, 30.54], [-4.25, 8.01, 30.55], [-2.28, 1.74, 30.55], [-4.38, 1.84, 29.83], [-6.42, 7.91, 29.82], [-1.17, 0.87, 28.82], [-3.22, 6.93, 28.89], [-3.32, 0.81, 28.3], [-5.31, 7.08, 28.32], [-3.28, 4.84, 28.33], [-5.17, 2.83, 28.24], [-3.26, 2.84, 27.57], [-5.37, 0.77, 27.55], [-6.36, 3.83, 40.88], [-0.14, 1.88, 40.88], [-0.12, 8.11, 40.15], [-2.36, 5.96, 40.17], [-8.36, 3.85, 40.15], [-6.38, 5.78, 40.15], [-0.12, 5.96, 39.73], [-2.17, 3.85, 39.73], [-5.37, 4.93, 38.62], [-7.42, 2.83, 38.62], [-7.52, 4.91, 37.93], [-1.1, 2.9, 37.85], [-7.45, 0.74, 37.94], [-1.08, 6.99, 37.84], [-7.42, 6.93, 37.1], [-1.17, 4.93, 37.11], [-4.22, 5.86, 36.25], [-6.47, 3.97, 36.24], [-2.08, 6.03, 35.46], [-0.19, 7.89, 35.44], [-6.28, 6.03, 35.44], [-0.19, 3.79, 35.45], [-6.47, 8.07, 34.66], [-0.03, 5.86, 34.65], [-7.45, 2.87, 33.82], [-5.35, 4.91, 33.8], [-1.11, 2.88, 33.13], [-7.5, 4.91, 32.91], [-5.4, 2.86, 33.13], [-3.21, 4.93, 32.91], [-1.13, 4.89, 32.2], [-7.47, 6.96, 32.23], [-6.36, 3.78, 31.36], [-0.2, 1.88, 31.36], [-0.07, 8.03, 30.55], [-2.32, 5.87, 30.56], [-0.08, 3.9, 30.54], [-6.51, 5.81, 30.56], [-0.16, 5.94, 29.83], [-2.2, 3.82, 29.84], [-5.43, 4.9, 28.8], [-7.44, 2.81, 28.65], [-7.57, 4.89, 28.29], [-1.21, 3.0, 28.28], [-7.44, 0.7, 28.29], [-1.02, 6.99, 28.3], [-7.44, 6.88, 27.44], [-1.29, 4.99, 27.48]], "largest_force_eV_per_A": 0.078}, "notes_on_the_results": {"warnings": ["The joined cell has rearranged, moving an atom of F in LaSeF by 2.8 Å, and another search could end elsewhere.", "The crystals have begun to react or mix, and the values include that. These atoms have lost at least half of their shortest bonds to their own crystal, and are bonded to the other: 1 F of LaSeF (from La to Mo)."]}, "run_times": ["structure search with the learned potential PET-MAD and D3 (156 atoms): 405 s on 16 vCPUs (AMD EPYC).", "r²SCAN+rVV10 potentials and edges of a bulk crystal in our DFT code (6 atoms): 6 s on 16 vCPUs (AMD EPYC).", "HSE06 band edges of a bulk crystal in our DFT code (6 atoms): 10 s on 16 vCPUs (AMD EPYC).", "r²SCAN+rVV10 relaxation of a slab in our DFT code, 5 runs (60 to 156 atoms): 67 to 714 s each on 16 vCPUs (AMD EPYC).", "r²SCAN+rVV10 single point of a slab in our DFT code, 5 runs (60 to 156 atoms): 37 to 393 s each on 16 vCPUs (AMD EPYC, Intel Xeon)."]}